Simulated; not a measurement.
{"series": "added HCl, on hydroxylated monoclinic ZrO₂(-111), with 4.5 bridging OH per nm²", "what_changes": "the coverage", "about": "These values are gathered from the members' own records, and the series may have further members that aren't given here. A pair of members is compared in the methods that have both. The methods disagree on it if two put it in opposite orders, each by more than any stated margin, and it's otherwise too close to tell if one is within that margin. Signs are counted likewise. A percentage is null where the mean size is within the margin. Agreement between methods doesn't show that they're right.", "quantities": [{"quantity": "the mean energy of HCl(g) → HCl(surface, split or whole), in eV", "methods_and_checks": ["r²SCAN+rVV10, on the lowest structures that a search on learned potentials and DFT's relaxations found. A mean or a change counts from the starting surface. RPBE, rev-vdW-DF2 and HSE06 are single points on the r²SCAN+rVV10 structures and lattice, and of those only rev-vdW-DF2 has dispersion. The cell keeps the untreated lattice, so a modified layer can be strained. Energies have no zero-point, thermal or spin–orbit terms, and none is a barrier. These values haven't been checked against measurements."], "members": [{"member": "0.8 per nm², or 1/3 for each (1×1) cell of the unreconstructed face", "note": "Back bonds broken in the cell: 3 (3 of them to the starting surface's bridging OH, NHₓ or F). Added atoms that lie beneath a neighbour, other than H on N, O or a halogen: 0. Still whole: 0 of the 1 HCl. New bonds among the surface's own atoms: 1 Zr–O. Formed, and still on the surface: 1 H₂O (1 bonded to an atom of the surface).", "r²SCAN+rVV10": -1.91, "RPBE": -1.2, "rev-vdW-DF2": -1.71, "HSE06": -1.65}, {"member": "1.5 per nm², or 2/3 for each (1×1) cell of the unreconstructed face", "note": "Back bonds broken in the cell: 4 (4 of them to the starting surface's bridging OH, NHₓ or F). Added atoms that lie beneath a neighbour, other than H on N, O or a halogen: 0. Still whole: 0 of the 2 HCl. New bonds among the surface's own atoms: 1 Zr–O. Formed, and still on the surface: 2 H₂O (2 bonded to an atom of the surface).", "r²SCAN+rVV10": -1.84, "RPBE": -1.2, "rev-vdW-DF2": -1.65, "HSE06": -1.63}, {"member": "3.0 per nm², or 4/3 for each (1×1) cell of the unreconstructed face", "note": "Back bonds broken in the cell: 4 (4 of them to the starting surface's bridging OH, NHₓ or F). Added atoms that lie beneath a neighbour, other than H on N, O or a halogen: 0. Still whole: 0 of the 4 HCl. New bonds among the surface's own atoms: 1 Zr–O. Formed, and still on the surface: 3 H₂O (3 bonded to an atom of the surface).", "r²SCAN+rVV10": -1.78, "RPBE": -1.09, "rev-vdW-DF2": -1.59, "HSE06": -1.56}, {"member": "4.5 per nm², or 2 for each (1×1) cell of the unreconstructed face", "note": "Back bonds broken in the cell: 6 (6 of them to the starting surface's bridging OH, NHₓ or F). Added atoms that lie beneath a neighbour, other than H on N, O or a halogen: 0. Still whole: 0 of the 6 HCl. New bonds among the surface's own atoms: 3 Zr–O. Formed, and still on the surface: 3 H₂O (3 bonded to an atom of the surface).", "r²SCAN+rVV10": -1.62, "RPBE": -0.86, "rev-vdW-DF2": -1.41, "HSE06": -1.38}, {"member": "6.0 per nm², or 8/3 for each (1×1) cell of the unreconstructed face", "note": "Back bonds broken in the cell: 6 (6 of them to the starting surface's bridging OH, NHₓ or F). Added atoms that lie beneath a neighbour, other than H on N, O or a halogen: 0. Still whole: 2 of the 8 HCl. New bonds among the surface's own atoms: 3 Zr–O. Formed, and still on the surface: 3 H₂O (3 bonded to an atom of the surface).", "r²SCAN+rVV10": -1.34, "RPBE": -0.66, "rev-vdW-DF2": -1.17, "HSE06": -1.09}], "agreement": {"margin": 0.03, "all methods": {"on_each_member's_sign": {"agree": 5, "disagree": 0}, "on_each_pair's_order": {"agree": 9, "disagree": 0, "too_close_to_tell": 1}}, "RPBE against r²SCAN+rVV10": {"on_each_member's_sign": {"agree": 5, "disagree": 0}, "on_each_pair's_order": {"agree": 9, "disagree": 0, "too_close_to_tell": 1}, "mean_difference": 0.696, "mean_absolute_difference_as_percent_of_the_mean_size": 41.0, "mean_absolute_difference_in_changes_between_members_as_percent_of_their_mean_size": 19.9}, "rev-vdW-DF2 against r²SCAN+rVV10": {"on_each_member's_sign": {"agree": 5, "disagree": 0}, "on_each_pair's_order": {"agree": 10, "disagree": 0}, "mean_difference": 0.192, "mean_absolute_difference_as_percent_of_the_mean_size": 11.3, "mean_absolute_difference_in_changes_between_members_as_percent_of_their_mean_size": 6.6}, "HSE06 against r²SCAN+rVV10": {"on_each_member's_sign": {"agree": 5, "disagree": 0}, "on_each_pair's_order": {"agree": 9, "disagree": 0, "too_close_to_tell": 1}, "mean_difference": 0.236, "mean_absolute_difference_as_percent_of_the_mean_size": 13.9, "mean_absolute_difference_in_changes_between_members_as_percent_of_their_mean_size": 9.6}}}, {"quantity": "the rise of the vacuum level over the slab's inside, in eV", "methods_and_checks": ["r²SCAN+rVV10, on the lowest structures that a search on learned potentials and DFT's relaxations found. A mean or a change counts from the starting surface. RPBE, rev-vdW-DF2 and HSE06 are single points on the r²SCAN+rVV10 structures and lattice, and of those only rev-vdW-DF2 has dispersion. The cell keeps the untreated lattice, so a modified layer can be strained. Energies have no zero-point, thermal or spin–orbit terms, and none is a barrier. These values haven't been checked against measurements. A rebuilt layer's shift of levels depends on the structure that its search ended in, which all the methods share. In 76 such layers a second search moved it by a mean 22% (0.24 eV) in r²SCAN+rVV10, and by up to 2 eV, with a change of sign. It moved 78 plain overlayers' shifts by a mean 4%, and seven of those by 0.05 to 0.5 eV."], "members": [{"member": "0.8 per nm², or 1/3 for each (1×1) cell of the unreconstructed face", "r²SCAN+rVV10": 0.25, "RPBE": 0.26, "rev-vdW-DF2": 0.23, "HSE06": 0.26}, {"member": "1.5 per nm², or 2/3 for each (1×1) cell of the unreconstructed face", "r²SCAN+rVV10": 0.48, "RPBE": 0.5, "rev-vdW-DF2": 0.45, "HSE06": 0.51}, {"member": "3.0 per nm², or 4/3 for each (1×1) cell of the unreconstructed face", "r²SCAN+rVV10": 1.02, "RPBE": 1.04, "rev-vdW-DF2": 0.95, "HSE06": 1.06}, {"member": "4.5 per nm², or 2 for each (1×1) cell of the unreconstructed face", "r²SCAN+rVV10": 1.62, "RPBE": 1.6, "rev-vdW-DF2": 1.49, "HSE06": 1.68}, {"member": "6.0 per nm², or 8/3 for each (1×1) cell of the unreconstructed face", "r²SCAN+rVV10": 1.67, "RPBE": 1.65, "rev-vdW-DF2": 1.54, "HSE06": 1.73}], "agreement": {"margin": 0.03, "all methods": {"on_each_member's_sign": {"agree": 5, "disagree": 0}, "on_each_pair's_order": {"agree": 10, "disagree": 0}}, "RPBE against r²SCAN+rVV10": {"on_each_member's_sign": {"agree": 5, "disagree": 0}, "on_each_pair's_order": {"agree": 10, "disagree": 0}, "mean_difference": 0.002, "mean_absolute_difference_as_percent_of_the_mean_size": 1.8, "mean_absolute_difference_in_changes_between_members_as_percent_of_their_mean_size": 3.0}, "rev-vdW-DF2 against r²SCAN+rVV10": {"on_each_member's_sign": {"agree": 5, "disagree": 0}, "on_each_pair's_order": {"agree": 10, "disagree": 0}, "mean_difference": -0.076, "mean_absolute_difference_as_percent_of_the_mean_size": 7.5, "mean_absolute_difference_in_changes_between_members_as_percent_of_their_mean_size": 8.0}, "HSE06 against r²SCAN+rVV10": {"on_each_member's_sign": {"agree": 5, "disagree": 0}, "on_each_pair's_order": {"agree": 10, "disagree": 0}, "mean_difference": 0.04, "mean_absolute_difference_as_percent_of_the_mean_size": 4.0, "mean_absolute_difference_in_changes_between_members_as_percent_of_their_mean_size": 3.3}}}, {"quantity": "the energy to take off H₂O(g), in eV", "methods_and_checks": ["r²SCAN+rVV10. Each value is one local removal from the lowest structure that a search found, with ligands from within 5 Å. What stays behind was only relaxed, so a value is an upper bound, and can jump by several eV between members with the atom that was within reach and how well its hole heals. All the methods share those structures, so their agreement doesn't make such a jump a trend in etching. None has been checked against a measurement. RPBE, rev-vdW-DF2 and HSE06 are single points on the r²SCAN+rVV10 structures and lattice, and of those only rev-vdW-DF2 has dispersion. The cell keeps the untreated lattice, so a modified layer can be strained. Energies have no zero-point, thermal or spin–orbit terms, and none is a barrier."], "members": [{"member": "0.8 per nm², or 1/3 for each (1×1) cell of the unreconstructed face", "note": "Bonds cut: 1 Zr–O. It had 2 of its 2 ligands already.", "r²SCAN+rVV10": 1.32, "RPBE": 0.7, "rev-vdW-DF2": 1.19, "HSE06": 1.04}, {"member": "1.5 per nm², or 2/3 for each (1×1) cell of the unreconstructed face", "note": "Bonds cut: 1 Zr–O. It had 2 of its 2 ligands already.", "r²SCAN+rVV10": 1.18, "RPBE": 0.74, "rev-vdW-DF2": 1.07, "HSE06": 1.03}, {"member": "3.0 per nm², or 4/3 for each (1×1) cell of the unreconstructed face", "note": "Bonds cut: 1 Zr–O. It had 2 of its 2 ligands already.", "r²SCAN+rVV10": 1.31, "RPBE": 0.77, "rev-vdW-DF2": 1.18, "HSE06": 1.07}, {"member": "4.5 per nm², or 2 for each (1×1) cell of the unreconstructed face", "note": "Bonds cut: 2 Zr–O and 1 O–H. It had 1 of its 2 ligands, and took 1 from other atoms.", "r²SCAN+rVV10": 1.28, "RPBE": 0.5, "rev-vdW-DF2": 1.07, "HSE06": 1.03}, {"member": "6.0 per nm², or 8/3 for each (1×1) cell of the unreconstructed face", "note": "Bonds cut: 2 Zr–O and 1 O–H. It had 1 of its 2 ligands, and took 1 from other atoms.", "r²SCAN+rVV10": 1.27, "RPBE": 0.39, "rev-vdW-DF2": 1.04, "HSE06": 0.95}], "agreement": {"margin": 0.03, "all methods": {"on_each_member's_sign": {"agree": 5, "disagree": 0}, "on_each_pair's_order": {"agree": 2, "disagree": 3, "too_close_to_tell": 5}}, "RPBE against r²SCAN+rVV10": {"on_each_member's_sign": {"agree": 5, "disagree": 0}, "on_each_pair's_order": {"agree": 3, "disagree": 3, "too_close_to_tell": 4}, "mean_difference": -0.652, "mean_absolute_difference_as_percent_of_the_mean_size": 51.3, "mean_absolute_difference_in_changes_between_members_as_percent_of_their_mean_size": 350.0}, "rev-vdW-DF2 against r²SCAN+rVV10": {"on_each_member's_sign": {"agree": 5, "disagree": 0}, "on_each_pair's_order": {"agree": 5, "disagree": 0, "too_close_to_tell": 5}, "mean_difference": -0.162, "mean_absolute_difference_as_percent_of_the_mean_size": 12.7, "mean_absolute_difference_in_changes_between_members_as_percent_of_their_mean_size": 100.0}, "HSE06 against r²SCAN+rVV10": {"on_each_member's_sign": {"agree": 5, "disagree": 0}, "on_each_pair's_order": {"agree": 3, "disagree": 1, "too_close_to_tell": 6}, "mean_difference": -0.248, "mean_absolute_difference_as_percent_of_the_mean_size": 19.5, "mean_absolute_difference_in_changes_between_members_as_percent_of_their_mean_size": 118.8}}}, {"quantity": "the energy to take off ZrCl₄(g), in eV", "methods_and_checks": ["r²SCAN+rVV10. Each value is one local removal from the lowest structure that a search found, with ligands from within 5 Å. What stays behind was only relaxed, so a value is an upper bound, and can jump by several eV between members with the atom that was within reach and how well its hole heals. All the methods share those structures, so their agreement doesn't make such a jump a trend in etching. None has been checked against a measurement. RPBE, rev-vdW-DF2 and HSE06 are single points on the r²SCAN+rVV10 structures and lattice, and of those only rev-vdW-DF2 has dispersion. The cell keeps the untreated lattice, so a modified layer can be strained. Energies have no zero-point, thermal or spin–orbit terms, and none is a barrier."], "members": [{"member": "4.5 per nm², or 2 for each (1×1) cell of the unreconstructed face", "note": "Bonds cut: 7 Zr–O and 4 Zr–Cl. It had none of its 4 ligands, and took 4 from other atoms.", "r²SCAN+rVV10": 7.87, "RPBE": 3.43, "rev-vdW-DF2": 6.9, "HSE06": 6.13}, {"member": "6.0 per nm², or 8/3 for each (1×1) cell of the unreconstructed face", "note": "Bonds cut: 6 Zr–O, 1 Zr–Cl and 2 Cl–H. It had 1 of its 4 ligands, and took 3 from other atoms.", "r²SCAN+rVV10": 5.35, "RPBE": 2.1, "rev-vdW-DF2": 4.75, "HSE06": 4.01}], "agreement": {"margin": 0.03, "all methods": {"on_each_member's_sign": {"agree": 2, "disagree": 0}, "on_each_pair's_order": {"agree": 1, "disagree": 0}}, "RPBE against r²SCAN+rVV10": {"on_each_member's_sign": {"agree": 2, "disagree": 0}, "on_each_pair's_order": {"agree": 1, "disagree": 0}, "mean_difference": -3.84, "mean_absolute_difference_as_percent_of_the_mean_size": 58.2, "mean_absolute_difference_in_changes_between_members_as_percent_of_their_mean_size": 47.2}, "rev-vdW-DF2 against r²SCAN+rVV10": {"on_each_member's_sign": {"agree": 2, "disagree": 0}, "on_each_pair's_order": {"agree": 1, "disagree": 0}, "mean_difference": -0.785, "mean_absolute_difference_as_percent_of_the_mean_size": 11.9, "mean_absolute_difference_in_changes_between_members_as_percent_of_their_mean_size": 14.7}, "HSE06 against r²SCAN+rVV10": {"on_each_member's_sign": {"agree": 2, "disagree": 0}, "on_each_pair's_order": {"agree": 1, "disagree": 0}, "mean_difference": -1.54, "mean_absolute_difference_as_percent_of_the_mean_size": 23.3, "mean_absolute_difference_in_changes_between_members_as_percent_of_their_mean_size": 15.9}}}]}